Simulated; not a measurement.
{"series": "Ordered monolayers: R–SO₃H → RSO₃* + H*; bare rutile SnO₂(110); 3.11 molecules per nm²", "what_changes": "the tail", "about": "These values are gathered from the members' own records, and the series may have further members that aren't given here. A pair of members is compared in the methods that have both. The methods disagree on it if two put it in opposite orders, each by more than any stated margin, and it's otherwise too close to tell if one is within that margin. Signs are counted likewise. A percentage is null where the mean size is within the margin. Agreement between methods doesn't show that they're right.", "quantities": [{"quantity": "the energy of the equation, per molecule, in eV", "methods_and_checks": ["Plane-wave PAW DFT in VASP 6.6.1, at 0 K with no vibrations. rev-vdW-DF2 relaxed the structures, and r²SCAN+rVV10, optB88-vdW and BEEF-vdW are single points on those. These calculations missed our marks against measured monolayers, as their changes of work function are off by 69 to 87%, mostly too negative, and their energies are unchecked. A second, harder search of 55 random layers found a packing over 0.1 eV lower for 3 of them, by up to 0.3 eV (16%). It moved their changes of work function, which depend strongly on the packing, by about 0.14 eV (12%) on average, and by up to 1.6 eV."], "members": [{"member": "R = butyl", "rev-vdW-DF2": -2.88, "r²SCAN+rVV10": -3.28, "optB88-vdW": -3.15, "BEEF-vdW": -2.48}, {"member": "R = phenyl", "rev-vdW-DF2": -2.87, "r²SCAN+rVV10": -3.29, "optB88-vdW": -3.15, "BEEF-vdW": -2.46}, {"member": "R = octyl", "rev-vdW-DF2": -3.21, "r²SCAN+rVV10": -3.62, "optB88-vdW": -3.63, "BEEF-vdW": -2.78}, {"member": "R = 1H,1H,2H,2H-perfluorodecyl", "rev-vdW-DF2": -3.15, "r²SCAN+rVV10": -3.7, "optB88-vdW": -3.72, "BEEF-vdW": -2.99}, {"member": "R = dodecyl", "rev-vdW-DF2": -3.55, "r²SCAN+rVV10": -3.96, "optB88-vdW": -4.1, "BEEF-vdW": -3.06}, {"member": "R = octadecyl", "rev-vdW-DF2": -4.03, "r²SCAN+rVV10": -4.47, "optB88-vdW": -4.81, "BEEF-vdW": -3.3}], "agreement": {"margin": 0.1, "all methods": {"on_each_member's_sign": {"agree": 6, "disagree": 0}, "on_each_pair's_order": {"agree": 12, "disagree": 0, "too_close_to_tell": 3}}, "r²SCAN+rVV10 against rev-vdW-DF2": {"on_each_member's_sign": {"agree": 6, "disagree": 0}, "on_each_pair's_order": {"agree": 13, "disagree": 0, "too_close_to_tell": 2}, "mean_difference": -0.438, "mean_absolute_difference_as_percent_of_the_mean_size": 13.4, "mean_absolute_difference_in_changes_between_members_as_percent_of_their_mean_size": 10.8}, "optB88-vdW against rev-vdW-DF2": {"on_each_member's_sign": {"agree": 6, "disagree": 0}, "on_each_pair's_order": {"agree": 13, "disagree": 0, "too_close_to_tell": 2}, "mean_difference": -0.478, "mean_absolute_difference_as_percent_of_the_mean_size": 14.6, "mean_absolute_difference_in_changes_between_members_as_percent_of_their_mean_size": 45.1}, "BEEF-vdW against rev-vdW-DF2": {"on_each_member's_sign": {"agree": 6, "disagree": 0}, "on_each_pair's_order": {"agree": 12, "disagree": 0, "too_close_to_tell": 3}, "mean_difference": 0.437, "mean_absolute_difference_as_percent_of_the_mean_size": 13.3, "mean_absolute_difference_in_changes_between_members_as_percent_of_their_mean_size": 39.9}}}, {"quantity": "the change of work function, in eV", "methods_and_checks": ["Plane-wave PAW DFT in VASP 6.6.1, at 0 K with no vibrations. rev-vdW-DF2 relaxed the structures, and r²SCAN+rVV10, optB88-vdW and BEEF-vdW are single points on those. These calculations missed our marks against measured monolayers, as their changes of work function are off by 69 to 87%, mostly too negative, and their energies are unchecked. A second, harder search of 55 random layers found a packing over 0.1 eV lower for 3 of them, by up to 0.3 eV (16%). It moved their changes of work function, which depend strongly on the packing, by about 0.14 eV (12%) on average, and by up to 1.6 eV."], "members": [{"member": "R = butyl", "rev-vdW-DF2": -1.47, "r²SCAN+rVV10": -1.5, "optB88-vdW": -1.47, "BEEF-vdW": -1.4}, {"member": "R = phenyl", "rev-vdW-DF2": -1.6, "r²SCAN+rVV10": -1.64, "optB88-vdW": -1.61, "BEEF-vdW": -1.53}, {"member": "R = octyl", "rev-vdW-DF2": -1.46, "r²SCAN+rVV10": -1.49, "optB88-vdW": -1.46, "BEEF-vdW": -1.38}, {"member": "R = 1H,1H,2H,2H-perfluorodecyl", "rev-vdW-DF2": 0.08, "r²SCAN+rVV10": 0.07, "optB88-vdW": 0.09, "BEEF-vdW": 0.18}, {"member": "R = dodecyl", "rev-vdW-DF2": -1.49, "r²SCAN+rVV10": -1.52, "optB88-vdW": -1.49, "BEEF-vdW": -1.42}, {"member": "R = octadecyl", "rev-vdW-DF2": -1.26, "r²SCAN+rVV10": -1.29, "optB88-vdW": -1.26, "BEEF-vdW": -1.19}], "agreement": {"margin": 0.3, "all methods": {"on_each_member's_sign": {"agree": 5, "disagree": 0, "too_close_to_tell": 1}, "on_each_pair's_order": {"agree": 6, "disagree": 0, "too_close_to_tell": 9}}, "r²SCAN+rVV10 against rev-vdW-DF2": {"on_each_member's_sign": {"agree": 5, "disagree": 0, "too_close_to_tell": 1}, "on_each_pair's_order": {"agree": 6, "disagree": 0, "too_close_to_tell": 9}, "mean_difference": -0.0283, "mean_absolute_difference_as_percent_of_the_mean_size": 2.3, "mean_absolute_difference_in_changes_between_members_as_percent_of_their_mean_size": 1.6}, "optB88-vdW against rev-vdW-DF2": {"on_each_member's_sign": {"agree": 5, "disagree": 0, "too_close_to_tell": 1}, "on_each_pair's_order": {"agree": 6, "disagree": 0, "too_close_to_tell": 9}, "mean_difference": 0.0, "mean_absolute_difference_as_percent_of_the_mean_size": 0.3, "mean_absolute_difference_in_changes_between_members_as_percent_of_their_mean_size": 1.1}, "BEEF-vdW against rev-vdW-DF2": {"on_each_member's_sign": {"agree": 5, "disagree": 0, "too_close_to_tell": 1}, "on_each_pair's_order": {"agree": 6, "disagree": 0, "too_close_to_tell": 9}, "mean_difference": 0.0767, "mean_absolute_difference_as_percent_of_the_mean_size": 6.3, "mean_absolute_difference_in_changes_between_members_as_percent_of_their_mean_size": 2.0}}}]}